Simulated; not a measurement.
{"material": "P6/mmm TaB₂(10-11) on Fm-3m MgO(100)", "family": "metals on semiconductors and insulators", "design": {"substrate": "MgO", "film": "TaB2", "fit": 1}, "method": "One abrupt interface between two stoichiometric slabs in vacuum, at 0 K, with the film strained to the substrate. Indices are on the axes of each space group's standard setting. Each crystal was relaxed beforehand in r²SCAN+rVV10 in VASP. The learned potential PET-MAD ranked its faces and endings, and with D3 chose the arrangement, and but for magnetic metals and some other magnets set the film's thinning and inner displacements and each slab's far face, which DFT holds as they are. r²SCAN+rVV10 in our DFT code (PAW, 480 eV, dipole correction) relaxed up to 6 Å on each side of the interface, and the same atoms of each slab alone, for up to three pairs of endings. The values are those of the pair with the highest work of separation less the cost of its two cuts, which is the potential's less what the bare slabs gain in DFT. Band edges are those of the unstrained bulk crystals in HSE06, plus any spin–orbit shift from r²SCAN in VASP, lined up by the atoms' potentials in each slab's middle, and followed to the interface along any field there.", "check_against_measurements": {"summary": "The barriers were compared with published measurements on 249 pairs, whatever face was measured and with a pair's two barriers related by its measured gap, and were 0.45 eV off for electrons and 0.53 for holes (root mean square), with the largest misses on wide gaps. Their differences between two substrates under one metal beat predicting none, though for electrons only narrowly without the gaps of over 5 eV, but those between two metals on one substrate didn't: they were 0.44 eV off against 0.38, though 70% of those measured at 0.2 eV or more had the right sign. The works were compared with those of 62 pairs, mostly from liquid drops on ceramics or glass and then raised by 28% (the median by which the solid metals' calculated surface energies exceed their liquids' measured surface tensions), and were 0.76 J/m² too high on average, most of all on nitrides, SiC and diamond, and their differences were worse than predicting none (1.04 against 0.54 J/m²). The dipole is unchecked. Where two metals' barriers were calculated to differ by 0.65 eV or more, the measured difference was typically a third of that, so a ranking of metals is the calculation's, and may not hold in real contacts. The 25 electron barriers that were calculated at 0.6 eV or less, with 1.5 eV or more for holes, were 0.5 eV too low on average. About a fifth of the library was added after this comparison: most of its magnets, ordered alloys and semimetals, every crystal of over 24 atoms, and those with Pr, Nd or a noble gas. Eleven electron barriers with those metals, seven of them Cr's, were then 0.77 eV off, or 0.43 without Cr on BN, which was 2.2 eV too low. Three more were stopped unfinished.", "properties": {"electron barrier": {"bar": "missed, with an error in a change of substrate of 0.63 eV, against a bar of 0.40 and 1.31 for predicting no change", "least_change_taken_as_resolved": "0.65 eV"}, "hole barrier": {"bar": "missed, with an error in a change of substrate of 0.80 eV, against a bar of 0.40 and 1.71 for predicting no change", "least_change_taken_as_resolved": "0.8 eV"}}, "failed": {"a barrier's change between two metals on one substrate": "an error of 0.44 eV, against a bar of 0.40 and 0.38 for predicting no change", "work of separation": "an error in a change of 1.04 J/m², against a bar of 0.45 and 0.54 for predicting no change"}}, "known_limit": "Against measurements of liquid metals on crystals with a gap, this method's works of separation did worse than predicting no change. They are those of ideal, clean faces, and can be many times the measured ones, above all on diamond, SiC and nitrides. Our DFT code often warns that a k-mesh, which is shifted off Γ, lacks the crystal's symmetry. For 107 bulk crystals with that warning, the HSE06 gaps were within 0.1 eV of VASP's. Its effect on the slabs is untested.", "warnings": ["Nothing tests how far the two crystals would react in time, or whether this interface could be grown. Other faces, endings or oxygen contents can give very different values."], "substrate": {"formula": "MgO", "space_group": "Fm-3m", "lattice_lengths_A": [4.185, 4.185, 4.185], "face": "(100)", "cells_in_the_ending": 1, "outer_planes_before_relaxing": "MgO, MgO at 2.1 Å", "on_the_relaxed_bare_face": "each element's outermost atom lies at a depth of 0.0 Å for O and 0.0 Å for Mg", "hse06_gap_eV": 6.69, "r2scan_rvv10_gap_without_spin_orbit_coupling_eV": 5.78, "spin_orbit_coupling_included": false, "bare_ionisation_energy_eV": 6.3, "bare_electron_affinity_eV": -0.39}, "film": {"formula": "TaB2", "space_group": "P6/mmm", "lattice_lengths_A": [3.082, 3.082, 3.31], "face": "(10-11)", "cells_in_the_ending": 1, "outer_planes_before_relaxing": "B, Ta at 0.3 Å, B at 0.7 Å, B at 2.1 Å", "on_the_relaxed_bare_face": "each element's outermost atom lies at a depth of 0.0 Å for B and 0.4 Å for Ta", "note": "The lattice lengths are the unstrained crystal's, and the bare levels the strained film's.", "bare_work_function_eV": 4.49}, "fit": "6 cells of TaB₂(10-11) on 9 of MgO(100), with [2-1-1-3] along [011], in 78.8 Å² and 270 atoms; the film is strained by +2.3% and −2.0% in the plane and +0.0% along its normal", "values": {"electron_barrier_eV": 3.14, "hole_barrier_eV": 3.56, "work_of_separation_J_per_m2": 0.96, "shortest_distance_across_A": 2.4, "interface_dipole_eV": 1.75}, "standard_errors": {}, "definitions": {"electron_barrier_eV": "The substrate's conduction edge less the Fermi level.", "hole_barrier_eV": "The Fermi level less the substrate's valence edge.", "work_of_separation_J_per_m2": "The energy to part the interface into two relaxed slabs, with the film still strained.", "shortest_distance_across_A": "The shortest distance between an atom of the substrate and one of the film.", "interface_dipole_eV": "How far joining raises the film's levels against the substrate's, from where a common vacuum level puts them."}, "search": ["the learned potential PET-MAD, with D3's dispersion, relaxed 32 placings, and has a work of separation of 1.23 J/m² for this one", "MgO ends, before relaxing and in one cell of its face, in MgO, MgO at 2.1 Å", "TaB₂ ends, before relaxing and in one cell of its face, in B, Ta at 0.3 Å, B at 0.7 Å, B at 2.1 Å"], "other_endings": [], "bonding": "shortest distance across 2.40 Å (Ta–O, the film's atom first); contacts within 1.17 times their covalent radii and 0.7 Å of both atoms' shortest: Ta–O 3.8 per nm² at 2.40–2.59 Å, B–Mg 5.1 per nm² at 2.47–2.56 Å, Ta–Mg 8.9 per nm² at 3.18–3.27 Å", "structure": {"cell_A": [[-8.877, 0.0, 0.0], [-2.959, -8.877, 0.0], [0.0, 0.0, 43.2]], "symbols": "Mg O Mg O Mg O Mg O Mg O Mg O Mg O Mg O Mg O Mg O Mg O Mg O Mg O Mg O Mg O Mg O Mg O Mg O Mg O Mg O Mg O Mg O Mg O Mg O Mg O Mg O Mg O Mg O Mg O Mg O Mg O Mg O Mg O Mg O Mg O Mg O Mg O Mg O Mg O Mg O Mg O Mg O Mg O Mg O Mg O Mg O Mg O Mg O Mg O Mg O Mg O Mg O Mg O Mg O Mg O Mg O Mg O Mg O Mg O Mg O Mg O Mg O Mg O Mg O Mg O Mg O Mg O Mg O Mg O Mg O Mg O Mg O Mg O Mg O Mg O Mg O Mg O Mg O Mg O Mg O Mg O B Ta B B Ta B B Ta B B Ta B B Ta B B Ta B B Ta B B Ta B B Ta B B Ta B B Ta B B Ta B B Ta B B Ta B B Ta B B Ta B B Ta B B Ta B B Ta B B Ta B B Ta B B Ta B B Ta B B Ta B B Ta B B Ta B B Ta B B Ta B B Ta B B Ta B B Ta B B Ta B B Ta B B Ta B B Ta B B Ta B", "substrate_atoms": 162, "positions_from_the_learned_potential_A": [[-8.88, -5.92, 6.56], [-7.4, -4.44, 6.54], [-7.4, -4.44, 8.64], [-8.88, -5.92, 8.66], [-5.92, -2.96, 10.74], [-7.4, -4.44, 10.76], [-7.4, -4.44, 12.84], [-8.88, -2.96, 12.84], [-8.88, -5.92, 14.93], [-7.4, -4.44, 14.93], [-7.4, -4.44, 17.02], [-5.92, -5.92, 17.02], [-8.87, -5.92, 19.12], [-7.39, -4.44, 19.11], [-7.4, -4.43, 21.25], [-8.87, -5.91, 21.15], [-8.91, -5.91, 23.28], [-7.46, -4.43, 23.37], [-8.88, -2.96, 6.56], [-7.4, -1.48, 6.54], [-7.4, -1.48, 8.64], [-8.88, -2.96, 8.66], [-5.92, -0.0, 10.74], [-7.4, -1.48, 10.76], [-7.4, -1.48, 12.84], [-8.88, -0.0, 12.84], [-8.88, -2.96, 14.93], [-7.4, -1.48, 14.93], [-7.4, -1.48, 17.02], [-5.92, -2.96, 17.02], [-8.87, -2.95, 19.13], [-7.4, -1.48, 19.11], [-7.39, -1.48, 21.23], [-8.85, -2.93, 21.2], [-8.93, -2.96, 23.36], [-7.35, -1.48, 23.54], [-5.92, -5.92, 6.56], [-4.44, -4.44, 6.54], [-4.44, -4.44, 8.64], [-5.92, -5.92, 8.66], [-2.96, -2.96, 10.74], [-4.44, -4.44, 10.76], [-4.44, -4.44, 12.84], [-5.92, -2.96, 12.84], [-5.92, -5.92, 14.93], [-4.44, -4.44, 14.93], [-4.44, -4.44, 17.02], [-2.96, -5.92, 17.02], [-5.91, -5.91, 19.13], [-4.44, -4.44, 19.11], [-4.43, -4.45, 21.25], [-5.89, -5.9, 21.24], [-5.97, -5.93, 23.42], [-4.35, -4.45, 23.43], [-5.92, -2.96, 6.56], [-4.44, -1.48, 6.54], [-4.44, -1.48, 8.64], [-5.92, -2.96, 8.66], [-2.96, -0.0, 10.74], [-4.44, -1.48, 10.76], [-4.44, -1.48, 12.84], [-5.92, -0.0, 12.84], [-5.92, -2.96, 14.93], [-4.44, -1.48, 14.93], [-4.44, -1.48, 17.02], [-2.96, -2.96, 17.02], [-5.92, -2.97, 19.14], [-4.44, -1.48, 19.1], [-4.44, -1.49, 21.19], [-5.93, -2.98, 21.25], [-5.87, -2.97, 23.46], [-4.41, -1.49, 23.17], [-5.92, -0.0, 6.56], [-7.4, -7.4, 6.54], [-7.4, -7.4, 8.64], [-5.92, -0.0, 8.66], [-5.92, -5.92, 10.74], [-7.4, -7.4, 10.76], [-7.4, -7.4, 12.84], [-8.88, -5.92, 12.84], [-5.92, -0.0, 14.93], [-7.4, -7.4, 14.93], [-7.4, -7.4, 17.02], [-2.96, -0.0, 17.02], [-5.92, -0.0, 19.12], [-7.39, -7.39, 19.1], [-7.4, -7.39, 21.18], [-5.94, -0.03, 21.18], [-5.85, -0.01, 23.33], [-7.42, -7.38, 23.16], [-2.96, -5.92, 6.56], [-1.48, -4.44, 6.54], [-1.48, -4.44, 8.64], [-2.96, -5.92, 8.66], [-8.88, -2.96, 10.74], [-1.48, -4.44, 10.76], [-1.48, -4.44, 12.84], [-2.96, -2.96, 12.84], [-2.96, -5.92, 14.93], [-1.48, -4.44, 14.93], [-1.48, -4.44, 17.02], [-8.88, -5.92, 17.02], [-2.96, -5.92, 19.13], [-1.48, -4.44, 19.09], [-1.48, -4.44, 21.17], [-2.98, -5.95, 21.22], [-2.88, -5.93, 23.41], [-1.48, -4.43, 23.13], [-2.96, -2.96, 6.56], [-1.48, -1.48, 6.54], [-1.48, -1.48, 8.64], [-2.96, -2.96, 8.66], [-0.0, -0.0, 10.74], [-1.48, -1.48, 10.76], [-1.48, -1.48, 12.84], [-2.96, -0.0, 12.84], [-2.96, -2.96, 14.93], [-1.48, -1.48, 14.93], [-1.48, -1.48, 17.02], [-8.88, -2.96, 17.02], [-2.96, -2.96, 19.12], [-1.47, -1.48, 19.1], [-1.48, -1.47, 21.21], [-2.97, -2.97, 21.16], [-2.93, -2.96, 23.27], [-1.51, -1.46, 23.22], [-2.96, -0.0, 6.56], [-4.44, -7.4, 6.54], [-4.44, -7.4, 8.64], [-2.96, -0.0, 8.66], [-2.96, -5.92, 10.74], [-4.44, -7.4, 10.76], [-4.44, -7.4, 12.84], [-5.92, -5.92, 12.84], [-2.96, -0.0, 14.93], [-4.44, -7.4, 14.93], [-4.44, -7.4, 17.02], [-0.0, -0.0, 17.02], [-5.91, -8.87, 19.12], [-4.44, -7.39, 19.11], [-4.44, -7.39, 21.23], [-5.9, -8.85, 21.17], [-5.97, -8.88, 23.31], [-4.48, -7.4, 23.53], [-0.0, -0.0, 6.56], [-10.36, -7.4, 6.54], [-10.36, -7.4, 8.64], [-0.0, -0.0, 8.66], [-8.88, -5.92, 10.74], [-10.36, -7.4, 10.76], [-10.36, -7.4, 12.84], [-2.96, -5.92, 12.84], [0.0, 0.0, 14.93], [-10.36, -7.4, 14.93], [-10.36, -7.4, 17.02], [-8.88, -8.88, 17.02], [-11.83, -8.88, 19.13], [-10.36, -7.4, 19.1], [-10.35, -7.41, 21.22], [-11.83, -8.87, 21.24], [-0.01, -0.01, 23.45], [-10.31, -7.42, 23.26], [-5.66, -2.11, 36.66], [-9.78, -8.87, 36.24], [-4.56, -0.85, 36.41], [-3.54, -1.23, 34.62], [-5.72, -2.08, 34.26], [-3.49, -2.92, 33.94], [-5.88, -0.37, 32.55], [-3.64, -1.21, 32.21], [-5.85, -2.05, 31.86], [-4.81, -2.44, 30.48], [-6.03, -0.32, 30.13], [-3.8, -1.16, 29.78], [-7.18, -1.56, 28.38], [-4.95, -2.41, 28.08], [-6.15, -0.3, 27.69], [-5.12, -0.66, 26.1], [-7.31, -1.52, 25.96], [-5.02, -2.35, 25.75], [-7.64, -8.03, 36.66], [-8.8, -5.91, 36.24], [-6.54, -6.77, 36.41], [-5.52, -7.15, 34.62], [-7.7, -8.0, 34.26], [-5.46, -8.84, 33.94], [-7.85, -6.29, 32.55], [-5.62, -7.13, 32.21], [-7.82, -7.97, 31.86], [-6.78, -8.36, 30.48], [-8.0, -6.24, 30.13], [-5.77, -7.08, 29.78], [-9.15, -7.48, 28.41], [-6.92, -8.32, 28.07], [-8.12, -6.21, 27.72], [-7.09, -6.6, 26.15], [-9.29, -7.43, 26.1], [-7.0, -8.28, 25.7], [-1.22, -2.11, 36.66], [-5.34, -8.87, 36.24], [-9.0, -0.85, 36.41], [-7.98, -1.23, 34.62], [-1.28, -2.08, 34.26], [-7.93, -2.92, 33.94], [-1.44, -0.37, 32.55], [-8.08, -1.21, 32.21], [-1.41, -2.05, 31.86], [-9.25, -2.44, 30.48], [-1.59, -0.32, 30.13], [-8.24, -1.16, 29.78], [-2.74, -1.56, 28.41], [-9.38, -2.41, 28.07], [-1.7, -0.28, 27.72], [-0.67, -0.68, 26.17], [-2.86, -1.52, 26.13], [-9.47, -2.37, 25.74], [-6.65, -5.07, 36.66], [-7.81, -2.95, 36.24], [-5.55, -3.81, 36.41], [-4.53, -4.19, 34.62], [-6.71, -5.04, 34.26], [-4.48, -5.88, 33.94], [-6.86, -3.33, 32.55], [-4.63, -4.17, 32.21], [-6.84, -5.01, 31.86], [-5.8, -5.4, 30.48], [-7.02, -3.28, 30.13], [-4.78, -4.12, 29.78], [-8.17, -4.52, 28.4], [-5.93, -5.37, 28.07], [-7.13, -3.24, 27.7], [-6.1, -3.62, 26.16], [-8.26, -4.49, 26.06], [-6.02, -5.33, 25.78], [-3.2, -8.03, 36.66], [-4.36, -5.91, 36.24], [-10.98, -6.77, 36.41], [-9.96, -7.15, 34.62], [-3.26, -8.0, 34.26], [-9.9, -8.84, 33.94], [-3.41, -6.29, 32.55], [-10.05, -7.13, 32.21], [-3.38, -7.97, 31.86], [-11.22, -8.36, 30.48], [-3.57, -6.24, 30.12], [-10.21, -7.08, 29.78], [-4.72, -7.48, 28.38], [-11.35, -8.33, 28.08], [-3.68, -6.2, 27.68], [-2.65, -6.57, 26.12], [-4.82, -7.45, 25.98], [-11.44, -8.28, 25.79], [-2.21, -5.07, 36.66], [-3.37, -2.95, 36.24], [-9.99, -3.81, 36.41], [-8.97, -4.19, 34.62], [-2.27, -5.04, 34.26], [-8.91, -5.88, 33.94], [-2.43, -3.33, 32.55], [-9.07, -4.17, 32.21], [-2.4, -5.01, 31.86], [-10.24, -5.4, 30.48], [-2.58, -3.28, 30.13], [-9.22, -4.12, 29.78], [-3.73, -4.53, 28.39], [-10.37, -5.36, 28.07], [-2.69, -3.27, 27.71], [-1.67, -3.63, 26.12], [-3.88, -4.46, 26.01], [-10.44, -5.32, 25.69]], "relaxed_positions_A": [[-8.88, -5.92, 6.56], [-7.4, -4.44, 6.54], [-7.4, -4.44, 8.64], [-8.88, -5.92, 8.66], [-5.92, -2.96, 10.74], [-7.4, -4.44, 10.76], [-7.4, -4.44, 12.84], [-8.88, -2.96, 12.84], [-8.88, -5.92, 14.93], [-7.4, -4.44, 14.93], [-7.4, -4.44, 17.02], [-5.92, -5.92, 17.02], [-8.88, -5.92, 19.12], [-7.39, -4.43, 19.13], [-7.4, -4.43, 21.25], [-8.87, -5.91, 21.18], [-8.9, -5.91, 23.27], [-7.47, -4.42, 23.43], [-8.88, -2.96, 6.56], [-7.4, -1.48, 6.54], [-7.4, -1.48, 8.64], [-8.88, -2.96, 8.66], [-5.92, -0.0, 10.74], [-7.4, -1.48, 10.76], [-7.4, -1.48, 12.84], [-8.88, 0.0, 12.84], [-8.88, -2.96, 14.93], [-7.4, -1.48, 14.93], [-7.4, -1.48, 17.02], [-5.92, -2.96, 17.02], [-8.87, -2.95, 19.13], [-7.4, -1.48, 19.13], [-7.39, -1.48, 21.23], [-8.85, -2.93, 21.23], [-8.94, -2.95, 23.36], [-7.36, -1.48, 23.62], [-5.92, -5.92, 6.56], [-4.44, -4.44, 6.54], [-4.44, -4.44, 8.64], [-5.92, -5.92, 8.66], [-2.96, -2.96, 10.74], [-4.44, -4.44, 10.76], [-4.44, -4.44, 12.84], [-5.92, -2.96, 12.84], [-5.92, -5.92, 14.93], [-4.44, -4.44, 14.93], [-4.44, -4.44, 17.02], [-2.96, -5.92, 17.02], [-5.92, -5.91, 19.13], [-4.44, -4.44, 19.13], [-4.43, -4.45, 21.25], [-5.89, -5.89, 21.28], [-5.98, -5.92, 23.43], [-4.35, -4.45, 23.51], [-5.92, -2.96, 6.56], [-4.44, -1.48, 6.54], [-4.44, -1.48, 8.64], [-5.92, -2.96, 8.66], [-2.96, -0.0, 10.74], [-4.44, -1.48, 10.76], [-4.44, -1.48, 12.84], [-5.92, 0.0, 12.84], [-5.92, -2.96, 14.93], [-4.44, -1.48, 14.93], [-4.44, -1.48, 17.02], [-2.96, -2.96, 17.02], [-5.92, -2.97, 19.13], [-4.44, -1.48, 19.12], [-4.44, -1.49, 21.21], [-5.93, -2.98, 21.28], [-5.87, -2.96, 23.45], [-4.41, -1.49, 23.21], [-5.92, -0.0, 6.56], [-7.4, -7.4, 6.54], [-7.4, -7.4, 8.64], [-5.92, -0.0, 8.66], [-5.92, -5.92, 10.74], [-7.4, -7.4, 10.76], [-7.4, -7.4, 12.84], [-8.88, -5.92, 12.84], [-5.92, 0.0, 14.93], [-7.4, -7.4, 14.93], [-7.4, -7.4, 17.02], [-2.96, 0.0, 17.02], [-5.92, -0.0, 19.12], [-7.39, -7.39, 19.12], [-7.4, -7.39, 21.2], [-5.94, -0.03, 21.21], [-5.85, -0.01, 23.32], [-7.42, -7.38, 23.19], [-2.96, -5.92, 6.56], [-1.48, -4.44, 6.54], [-1.48, -4.44, 8.64], [-2.96, -5.92, 8.66], [-8.88, -2.96, 10.74], [-1.48, -4.44, 10.76], [-1.48, -4.44, 12.84], [-2.96, -2.96, 12.84], [-2.96, -5.92, 14.93], [-1.48, -4.44, 14.93], [-1.48, -4.44, 17.02], [-8.88, -5.92, 17.02], [-2.96, -5.92, 19.13], [-1.48, -4.44, 19.12], [-1.48, -4.44, 21.19], [-2.99, -5.95, 21.25], [-2.88, -5.92, 23.4], [-1.48, -4.43, 23.17], [-2.96, -2.96, 6.56], [-1.48, -1.48, 6.54], [-1.48, -1.48, 8.64], [-2.96, -2.96, 8.66], [-0.0, -0.0, 10.74], [-1.48, -1.48, 10.76], [-1.48, -1.48, 12.84], [-2.96, 0.0, 12.84], [-2.96, -2.96, 14.93], [-1.48, -1.48, 14.93], [-1.48, -1.48, 17.02], [-8.88, -2.96, 17.02], [-2.96, -2.96, 19.12], [-1.47, -1.48, 19.12], [-1.48, -1.47, 21.23], [-2.97, -2.97, 21.18], [-2.93, -2.96, 23.27], [-1.52, -1.45, 23.27], [-2.96, -0.0, 6.56], [-4.44, -7.4, 6.54], [-4.44, -7.4, 8.64], [-2.96, -0.0, 8.66], [-2.96, -5.92, 10.74], [-4.44, -7.4, 10.76], [-4.44, -7.4, 12.84], [-5.92, -5.92, 12.84], [-2.96, 0.0, 14.93], [-4.44, -7.4, 14.93], [-4.44, -7.4, 17.02], [0.0, 0.0, 17.02], [-5.91, -8.87, 19.12], [-4.44, -7.39, 19.13], [-4.44, -7.39, 21.23], [-5.9, -8.85, 21.2], [-5.97, -8.87, 23.3], [-4.5, -7.4, 23.61], [-0.0, -0.0, 6.56], [-10.36, -7.4, 6.54], [-10.36, -7.4, 8.64], [-0.0, -0.0, 8.66], [-8.88, -5.92, 10.74], [-10.36, -7.4, 10.76], [-10.36, -7.4, 12.84], [-2.96, -5.92, 12.84], [0.0, 0.0, 14.93], [-10.36, -7.4, 14.93], [-10.36, -7.4, 17.02], [-8.88, -8.88, 17.02], [-11.84, -8.88, 19.13], [-10.36, -7.4, 19.13], [-10.35, -7.41, 21.24], [-11.83, -8.87, 21.29], [-0.01, -0.01, 23.46], [-10.3, -7.42, 23.32], [-5.68, -2.14, 36.72], [-9.8, -8.89, 36.31], [-4.58, -0.88, 36.47], [-3.57, -1.26, 34.68], [-5.74, -2.1, 34.32], [-3.51, -2.95, 34.0], [-5.9, -0.39, 32.61], [-3.66, -1.23, 32.27], [-5.87, -2.07, 31.92], [-4.83, -2.46, 30.54], [-6.05, -0.35, 30.19], [-3.81, -1.18, 29.84], [-7.19, -1.58, 28.43], [-4.95, -2.43, 28.13], [-6.15, -0.32, 27.74], [-5.12, -0.67, 26.12], [-7.3, -1.53, 26.02], [-5.03, -2.36, 25.79], [-7.66, -8.05, 36.72], [-8.82, -5.94, 36.31], [-6.56, -6.79, 36.47], [-5.54, -7.17, 34.68], [-7.72, -8.02, 34.32], [-5.48, -8.86, 34.0], [-7.87, -6.31, 32.61], [-5.64, -7.15, 32.27], [-7.84, -7.99, 31.92], [-6.8, -8.38, 30.54], [-8.02, -6.27, 30.2], [-5.78, -7.1, 29.84], [-9.16, -7.5, 28.45], [-6.91, -8.34, 28.12], [-8.12, -6.23, 27.76], [-7.08, -6.61, 26.15], [-9.29, -7.44, 26.14], [-6.99, -8.3, 25.74], [-1.25, -2.14, 36.72], [-5.37, -8.89, 36.31], [-9.02, -0.88, 36.47], [-8.0, -1.26, 34.68], [-1.31, -2.1, 34.32], [-7.95, -2.95, 34.0], [-1.46, -0.39, 32.61], [-8.1, -1.23, 32.27], [-1.43, -2.07, 31.92], [-9.27, -2.46, 30.54], [-1.61, -0.35, 30.2], [-8.24, -1.19, 29.84], [-2.75, -1.58, 28.45], [-9.37, -2.43, 28.13], [-1.71, -0.3, 27.77], [-0.67, -0.69, 26.17], [-2.86, -1.53, 26.16], [-9.46, -2.38, 25.79], [-6.67, -5.1, 36.72], [-7.83, -2.98, 36.31], [-5.57, -3.83, 36.47], [-4.55, -4.22, 34.68], [-6.73, -5.06, 34.32], [-4.5, -5.91, 34.0], [-6.88, -3.35, 32.61], [-4.65, -4.19, 32.27], [-6.86, -5.03, 31.92], [-5.82, -5.42, 30.54], [-7.04, -3.31, 30.2], [-4.79, -4.14, 29.83], [-8.17, -4.54, 28.44], [-5.92, -5.4, 28.13], [-7.14, -3.26, 27.76], [-6.09, -3.63, 26.17], [-8.26, -4.5, 26.1], [-6.02, -5.34, 25.83], [-3.22, -8.05, 36.72], [-4.38, -5.94, 36.31], [-11.0, -6.79, 36.47], [-9.98, -7.17, 34.68], [-3.28, -8.02, 34.32], [-9.92, -8.86, 34.0], [-3.43, -6.31, 32.61], [-10.08, -7.15, 32.27], [-3.4, -7.99, 31.92], [-11.24, -8.38, 30.54], [-3.59, -6.27, 30.19], [-10.22, -7.1, 29.83], [-4.72, -7.5, 28.43], [-11.35, -8.35, 28.13], [-3.69, -6.22, 27.74], [-2.64, -6.58, 26.14], [-4.81, -7.46, 26.03], [-11.44, -8.29, 25.83], [-2.23, -5.1, 36.72], [-3.39, -2.98, 36.31], [-10.01, -3.83, 36.47], [-8.99, -4.22, 34.68], [-2.29, -5.06, 34.32], [-8.94, -5.91, 34.0], [-2.45, -3.35, 32.61], [-9.09, -4.19, 32.27], [-2.42, -5.03, 31.92], [-10.26, -5.42, 30.54], [-2.6, -3.31, 30.2], [-9.23, -4.14, 29.84], [-3.73, -4.54, 28.44], [-10.37, -5.38, 28.12], [-2.7, -3.28, 27.75], [-1.67, -3.64, 26.11], [-3.87, -4.48, 26.06], [-10.45, -5.32, 25.74]], "largest_force_eV_per_A": 0.047}, "run_times": ["structure search with the learned potential PET-MAD and D3 (270 atoms): 369 s on 16 vCPUs (AMD EPYC).", "r²SCAN+rVV10 potentials and edges of a bulk crystal in our DFT code (2 atoms): 6 s on 16 vCPUs (Intel Xeon).", "HSE06 band edges of a bulk crystal in our DFT code (2 atoms): 4 s on 16 vCPUs (AMD EPYC).", "r²SCAN+rVV10 relaxation of a slab in our DFT code, 3 runs (108 to 270 atoms): 73 to 633 s each on 16 vCPUs (AMD EPYC).", "r²SCAN+rVV10 single point of a slab in our DFT code, 3 runs (108 to 270 atoms): 57 to 652 s each on 16 vCPUs (AMD EPYC)."]}